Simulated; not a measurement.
{"series": "Reactions of TiCl4 in the gas: abstraction at Ti–Cl", "what_changes": "the other molecule", "about": "These values are gathered from the members' own records, and the series may have further members that aren't given here. A pair of members is compared in the methods that have both. The methods disagree on it if two put it in opposite orders, each by more than any stated margin, and it's otherwise too close to tell if one is within that margin. Signs are counted likewise. A percentage is null where the mean size is within the margin. Agreement between methods doesn't show that they're right.", "quantities": [{"quantity": "the reaction's enthalpy at 298 K, in kJ/mol", "methods_and_checks": ["Single points in def2-TZVPD in PySCF, on ωB97X-D3(BJ) structures (or in a few cases ωB97X-V's) that the learned potential OrbMol-v2 proposed, with harmonic thermal terms. Each is one reaction of free molecules in the gas, which was listed by rule, and the pair may react faster in another way. Against measurements on small molecules, ωB97M-V missed three of our five marks. Its reaction enthalpies are off by 7 kJ/mol on average (8%) in 27 cases with no transition metal, which passed, and by 20 (24%) in 14 with one, which missed. Its 16 rates of abstraction are off threefold on average, which passed. Its 12 other rates are off twentyfold, and their changes between like cases by 106%, which missed. The worst are its only two of transition metals: Ti(NMe2)4 with NH3 is ten million times too slow, for no known reason, and Fe(CO)4 with H2, which changes spin, 20,000 times too fast. Its 20 activation energies are off by 7 kJ/mol (42%), which missed. In that order CCSD(T), which lacks that Ti case, is off by 6%, 16%, elevenfold, eightfold and 21%. Four more cases have no calculated rate. Nearly all the rates are of silanes and germanes, and none is of Mo, W, Ru, Rh or Ir, nor of an exchange between centres, a silylation, an addition to an oxo or a transfer of O."], "members": [{"member": "TiCl4 + CH3 → TiCl3 + CH3Cl", "ωB97M-V": -9.1, "PW6B95-D3(BJ)": 6.3, "PBE0-D3(BJ)": 14.0, "r²SCAN-D4": 64.8}, {"member": "TiCl4 + GeH3 → TiCl3 + GeH3Cl", "ωB97M-V": -62.2, "PW6B95-D3(BJ)": -48.0, "PBE0-D3(BJ)": -40.2, "r²SCAN-D4": -1.2}, {"member": "TiCl4 + H → TiCl3 + HCl", "ωB97M-V": -85.4, "PW6B95-D3(BJ)": -67.7, "PBE0-D3(BJ)": -58.0, "r²SCAN-D4": -26.3}, {"member": "TiCl4 + SiCl3 → TiCl3 + SiCl4", "note": "Its own record has doubts.", "ωB97M-V": -118.4, "PW6B95-D3(BJ)": -89.0, "PBE0-D3(BJ)": -81.5, "r²SCAN-D4": -43.4}, {"member": "TiCl4 + SiH3 → TiCl3 + SiH3Cl", "ωB97M-V": -115.8, "PW6B95-D3(BJ)": -93.6, "PBE0-D3(BJ)": -82.1, "r²SCAN-D4": -43.6}], "agreement": {"margin": 4.0, "all methods": {"on_each_member's_sign": {"agree": 3, "disagree": 1, "too_close_to_tell": 1}, "on_each_pair's_order": {"agree": 9, "disagree": 0, "too_close_to_tell": 1}}, "PW6B95-D3(BJ) against ωB97M-V": {"on_each_member's_sign": {"agree": 4, "disagree": 1}, "on_each_pair's_order": {"agree": 9, "disagree": 0, "too_close_to_tell": 1}, "mean_difference": 19.8, "mean_absolute_difference_as_percent_of_the_mean_size": 25.3, "mean_absolute_difference_in_changes_between_members_as_percent_of_their_mean_size": 13.7}, "PBE0-D3(BJ) against ωB97M-V": {"on_each_member's_sign": {"agree": 4, "disagree": 1}, "on_each_pair's_order": {"agree": 9, "disagree": 0, "too_close_to_tell": 1}, "mean_difference": 28.6, "mean_absolute_difference_as_percent_of_the_mean_size": 36.6, "mean_absolute_difference_in_changes_between_members_as_percent_of_their_mean_size": 14.8}, "r²SCAN-D4 against ωB97M-V": {"on_each_member's_sign": {"agree": 3, "disagree": 1, "too_close_to_tell": 1}, "on_each_pair's_order": {"agree": 9, "disagree": 0, "too_close_to_tell": 1}, "mean_difference": 68.2, "mean_absolute_difference_as_percent_of_the_mean_size": 87.3, "mean_absolute_difference_in_changes_between_members_as_percent_of_their_mean_size": 16.4}}}, {"quantity": "the enthalpy of the fastest path's highest saddle over the free reactants at 298 K, in kJ/mol", "methods_and_checks": ["Single points in def2-TZVPD in PySCF, on ωB97X-D3(BJ) structures (or in a few cases ωB97X-V's) that the learned potential OrbMol-v2 proposed, with harmonic thermal terms. Each is one reaction of free molecules in the gas, which was listed by rule, and the pair may react faster in another way. Against measurements on small molecules, ωB97M-V missed three of our five marks. Its reaction enthalpies are off by 7 kJ/mol on average (8%) in 27 cases with no transition metal, which passed, and by 20 (24%) in 14 with one, which missed. Its 16 rates of abstraction are off threefold on average, which passed. Its 12 other rates are off twentyfold, and their changes between like cases by 106%, which missed. The worst are its only two of transition metals: Ti(NMe2)4 with NH3 is ten million times too slow, for no known reason, and Fe(CO)4 with H2, which changes spin, 20,000 times too fast. Its 20 activation energies are off by 7 kJ/mol (42%), which missed. In that order CCSD(T), which lacks that Ti case, is off by 6%, 16%, elevenfold, eightfold and 21%. Four more cases have no calculated rate. Nearly all the rates are of silanes and germanes, and none is of Mo, W, Ru, Rh or Ir, nor of an exchange between centres, a silylation, an addition to an oxo or a transfer of O."], "members": [{"member": "TiCl4 + CH3 → TiCl3 + CH3Cl", "ωB97M-V": 43.9, "PW6B95-D3(BJ)": 28.2, "PBE0-D3(BJ)": 28.0, "r²SCAN-D4": 26.9}, {"member": "TiCl4 + H → TiCl3 + HCl", "ωB97M-V": 33.6, "PW6B95-D3(BJ)": 22.3, "PBE0-D3(BJ)": 18.5, "r²SCAN-D4": 5.3}, {"member": "TiCl4 + SiCl3 → TiCl3 + SiCl4", "note": "Its own record has doubts.", "ωB97M-V": -6.3, "PW6B95-D3(BJ)": -10.7, "PBE0-D3(BJ)": -9.4, "r²SCAN-D4": 1.6}], "agreement": {"margin": 4.0, "all methods": {"on_each_member's_sign": {"agree": 2, "disagree": 0, "too_close_to_tell": 1}, "on_each_pair's_order": {"agree": 2, "disagree": 0, "too_close_to_tell": 1}}, "PW6B95-D3(BJ) against ωB97M-V": {"on_each_member's_sign": {"agree": 3, "disagree": 0}, "on_each_pair's_order": {"agree": 3, "disagree": 0}, "mean_difference": -10.5, "mean_absolute_difference_as_percent_of_the_mean_size": 37.5, "mean_absolute_difference_in_changes_between_members_as_percent_of_their_mean_size": 22.5}, "PBE0-D3(BJ) against ωB97M-V": {"on_each_member's_sign": {"agree": 3, "disagree": 0}, "on_each_pair's_order": {"agree": 3, "disagree": 0}, "mean_difference": -11.4, "mean_absolute_difference_as_percent_of_the_mean_size": 40.7, "mean_absolute_difference_in_changes_between_members_as_percent_of_their_mean_size": 25.5}, "r²SCAN-D4 against ωB97M-V": {"on_each_member's_sign": {"agree": 2, "disagree": 0, "too_close_to_tell": 1}, "on_each_pair's_order": {"agree": 2, "disagree": 0, "too_close_to_tell": 1}, "mean_difference": -12.5, "mean_absolute_difference_as_percent_of_the_mean_size": 63.5, "mean_absolute_difference_in_changes_between_members_as_percent_of_their_mean_size": 72.1}}}]}